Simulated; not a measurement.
{"formula": "Mn3Si5", "space_group": "P-4n2", "property": "plasma frequency and Fermi velocity", "method": {"name": "r²SCAN", "program": "The DFT code and BoltzTraP2 26.3.1", "known_error": "In our tests on 28 metals, its plasma frequencies missed the measured ones by 13% in the median and were mostly too high, most of all in the magnets Fe and FeSn, at 1.7 and 2.6 times the measured."}, "notes": ["BoltzTraP2 interpolated the bands from 147 irreducible k-points. The sums over the Fermi surface are at 300 K, without spin–orbit coupling. The plasma frequency is Drude's, unscreened. All electrons are taken to have one mean free path λ, which isn't calculated. Correlations that make electrons heavier are left out.", "These are the figures of the magnetic order that is given, and can change much with that order.", "The remaining notes are on the crystal's structure and ground state.", "r²SCAN can give a metal moments that are too large, or that the real one lacks, and can choose the wrong order."], "values": {"plasma_frequency_eV": 0.86, "rms_fermi_velocity_1e5_m_per_s": 0.92, "resistivity_times_mean_free_path_1e-16_ohm_m2": 65.6, "lowest_plasma_frequency_eV": 0.4, "highest_plasma_frequency_eV": 1.01, "resistivity_times_mean_free_path_along_best_axis_1e-16_ohm_m2": 48.1, "resistivity_times_mean_free_path_along_worst_axis_1e-16_ohm_m2": 244, "spin_polarisation_of_current_percent": -100}, "structure": {"cell": {"a": 5.429, "c": 12.887}, "sites": [["Mn", "2a", 0, 0, 0], ["Mn", "2c", 0, 0.5, 0.25], ["Mn", "4e", 0, 0, 0.3232], ["Mn", "4h", 0, 0.5, 0.5862], ["Si", "4f", 0.3367, 0.1633, 0.25], ["Si", "8i", 0.1512, 0.2772, 0.4443], ["Si", "8i", 0.1581, 0.8174, 0.1542]], "relaxed_in": "r²SCAN", "starting_structure": "a guess, made by putting other elements into another crystal's structure, and relaxing or resizing it with learned potentials"}, "ground_state": {"method": "r²SCAN", "program": "dft", "energy_above_hull_meV_per_atom": 54, "magnetic_order": "ferrimagnetic"}, "notes_on_the_results": {"notes": ["The plasma frequency is 1.01 eV in the ab plane and 0.40 along c, with a root mean square of 0.86.", "The resistivity times λ is 48.1 × 10⁻¹⁶ Ω m² in the ab plane and 244 along c, with a harmonic mean of 65.6.", "The mean plasma frequency is 0.00 eV for the majority spin and 0.86 eV for the minority spin, which add in squares. In these sums the two spins have 0.00 and 0.40 states per eV and atom. With one relaxation time, the current's spin polarisation is 100%, in favour of the minority spin."]}, "run_times": {"this_property": ["r²SCAN single point with band energies, 5 runs (32 atoms, 256 k-points, spin-polarised): from 71 s (bands at 30 k-points) to 4.3 min (bands at 320 k-points) on 16 vCPUs (AMD EPYC), summing to 13 min.", "BoltzTraP2, band interpolation and Boltzmann transport, 3 runs (32 atoms, 18 bands): from 3 s (30 irreducible k-points) to 5 s (147 irreducible k-points) on 4 vCPUs (Intel Xeon), summing to 11 s.", "Together these used 3.4 vCPU-hours."]}}